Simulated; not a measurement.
{"series": "Selective deposition: Ru(EtCp)₂ [bis(ethylcyclopentadienyl)ruthenium] on a layer of OctSH [1-octanethiol] on each surface", "what_changes": "the surface", "about": "These values are gathered from the members' own records, and the series may have further members that aren't given here. A pair of members is compared in the methods that have both. The methods disagree on it if two put it in opposite orders, each by more than any stated margin, and it's otherwise too close to tell if one is within that margin. Signs are counted likewise. A percentage is null where the mean size is within the margin. Agreement between methods doesn't show that they're right.", "quantities": [{"quantity": "the whole precursor's adsorption energy on the full layer, in eV", "methods_and_checks": ["Plane-wave PAW DFT on slabs in the DFT code. Learned potentials proposed the structures, r²SCAN+rVV10 converged them, and any other method is a single point on those. Energies have no zero-point terms. Each member has the fastest of its searched reactions, by transition-state theory at 250 °C and 10 Pa, so the sort can change along the series. A product can fall back until its by-product leaves, or until a further step uses it up, which is assumed to take a second. An H atom that splits off an arriving molecule on a metal is assumed not to return. The layer is one packing in a small periodic cell, on an ideal slab, and a missing molecule repeats in every cell. A real layer has a range of gaps, and boundaries and dirt, and can spread aside to make room. A co-reactant can also change it, as by hydrolysing a silane's remaining ligands. So these numbers don't say whether a real film grows. No barrier in a layer has been checked against a measurement. Forty cases on layers were searched again, from another seed and with twice the effort. In r²SCAN+rVV10, 76 bound states moved by 0.06 eV on average (5% of the binding), and three were lower by 0.2 to 0.9 eV. 126 reactions' tops moved by 0.15 eV (13% of their mean distance from the gas's level): 12 were lower by 0.2 to 1.3 eV, and 14 higher by 0.2 to 1.0. So the fastest rate at 250 °C moved over a hundredfold on 17 of 75 faces. Both searches share their potentials and their rules for sites, and can miss the same path. These are calculated steps on ideal slabs, and no forecast of whether or where a film grows, even where the methods agree. A rule that we built on such steps called 22 of 50 published cases of selective deposition rightly (44%), where always saying “no selectivity” gets 25."], "members": [{"member": "bare Ru(0001)", "r²SCAN+rVV10": -0.45, "rev-vdW-DF2": -0.38, "optB88-vdW": -0.61}]}, {"quantity": "the energy of the fastest reaction's top on the full layer, from the reactants, in eV", "methods_and_checks": ["Plane-wave PAW DFT on slabs in the DFT code. Learned potentials proposed the structures, r²SCAN+rVV10 converged them, and any other method is a single point on those. Energies have no zero-point terms. Each member has the fastest of its searched reactions, by transition-state theory at 250 °C and 10 Pa, so the sort can change along the series. A product can fall back until its by-product leaves, or until a further step uses it up, which is assumed to take a second. An H atom that splits off an arriving molecule on a metal is assumed not to return. The layer is one packing in a small periodic cell, on an ideal slab, and a missing molecule repeats in every cell. A real layer has a range of gaps, and boundaries and dirt, and can spread aside to make room. A co-reactant can also change it, as by hydrolysing a silane's remaining ligands. So these numbers don't say whether a real film grows. No barrier in a layer has been checked against a measurement. Forty cases on layers were searched again, from another seed and with twice the effort. In r²SCAN+rVV10, 76 bound states moved by 0.06 eV on average (5% of the binding), and three were lower by 0.2 to 0.9 eV. 126 reactions' tops moved by 0.15 eV (13% of their mean distance from the gas's level): 12 were lower by 0.2 to 1.3 eV, and 14 higher by 0.2 to 1.0. So the fastest rate at 250 °C moved over a hundredfold on 17 of 75 faces. Both searches share their potentials and their rules for sites, and can miss the same path. These are calculated steps on ideal slabs, and no forecast of whether or where a film grows, even where the methods agree. A rule that we built on such steps called 22 of 50 published cases of selective deposition rightly (44%), where always saying “no selectivity” gets 25."], "members": [{"member": "bare Ru(0001)", "note": "[C₈H₁₇S]* + Ru(EtCp)₂ → EtCp* + [C₈H₁₇S]Ru(EtCp), where the inhibitor's group is in square brackets. Its top is a constrained structure, and no saddle. ", "r²SCAN+rVV10": 7.63, "rev-vdW-DF2": 7.98, "optB88-vdW": 7.59}]}, {"quantity": "the whole precursor's adsorption energy on the layer with one molecule missing, in eV", "methods_and_checks": ["Plane-wave PAW DFT on slabs in the DFT code. Learned potentials proposed the structures, r²SCAN+rVV10 converged them, and any other method is a single point on those. Energies have no zero-point terms. Each member has the fastest of its searched reactions, by transition-state theory at 250 °C and 10 Pa, so the sort can change along the series. A product can fall back until its by-product leaves, or until a further step uses it up, which is assumed to take a second. An H atom that splits off an arriving molecule on a metal is assumed not to return. The layer is one packing in a small periodic cell, on an ideal slab, and a missing molecule repeats in every cell. A real layer has a range of gaps, and boundaries and dirt, and can spread aside to make room. A co-reactant can also change it, as by hydrolysing a silane's remaining ligands. So these numbers don't say whether a real film grows. No barrier in a layer has been checked against a measurement. Forty cases on layers were searched again, from another seed and with twice the effort. In r²SCAN+rVV10, 76 bound states moved by 0.06 eV on average (5% of the binding), and three were lower by 0.2 to 0.9 eV. 126 reactions' tops moved by 0.15 eV (13% of their mean distance from the gas's level): 12 were lower by 0.2 to 1.3 eV, and 14 higher by 0.2 to 1.0. So the fastest rate at 250 °C moved over a hundredfold on 17 of 75 faces. Both searches share their potentials and their rules for sites, and can miss the same path. These are calculated steps on ideal slabs, and no forecast of whether or where a film grows, even where the methods agree. A rule that we built on such steps called 22 of 50 published cases of selective deposition rightly (44%), where always saying “no selectivity” gets 25."], "members": [{"member": "bare Ru(0001)", "r²SCAN+rVV10": -0.54, "rev-vdW-DF2": -0.49, "optB88-vdW": -0.74}]}, {"quantity": "the energy of the fastest reaction's top on the layer with one molecule missing, from the reactants, in eV", "methods_and_checks": ["Plane-wave PAW DFT on slabs in the DFT code. Learned potentials proposed the structures, r²SCAN+rVV10 converged them, and any other method is a single point on those. Energies have no zero-point terms. Each member has the fastest of its searched reactions, by transition-state theory at 250 °C and 10 Pa, so the sort can change along the series. A product can fall back until its by-product leaves, or until a further step uses it up, which is assumed to take a second. An H atom that splits off an arriving molecule on a metal is assumed not to return. The layer is one packing in a small periodic cell, on an ideal slab, and a missing molecule repeats in every cell. A real layer has a range of gaps, and boundaries and dirt, and can spread aside to make room. A co-reactant can also change it, as by hydrolysing a silane's remaining ligands. So these numbers don't say whether a real film grows. No barrier in a layer has been checked against a measurement. Forty cases on layers were searched again, from another seed and with twice the effort. In r²SCAN+rVV10, 76 bound states moved by 0.06 eV on average (5% of the binding), and three were lower by 0.2 to 0.9 eV. 126 reactions' tops moved by 0.15 eV (13% of their mean distance from the gas's level): 12 were lower by 0.2 to 1.3 eV, and 14 higher by 0.2 to 1.0. So the fastest rate at 250 °C moved over a hundredfold on 17 of 75 faces. Both searches share their potentials and their rules for sites, and can miss the same path. These are calculated steps on ideal slabs, and no forecast of whether or where a film grows, even where the methods agree. A rule that we built on such steps called 22 of 50 published cases of selective deposition rightly (44%), where always saying “no selectivity” gets 25."], "members": [{"member": "bare Ru(0001)", "note": "Ru(EtCp)₂ → C₁₄H₁₇Ru* + H*, by C–H scission.", "r²SCAN+rVV10": 1.17, "rev-vdW-DF2": 1.51, "optB88-vdW": 1.18}]}]}